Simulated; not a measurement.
{"property": "local vibrational modes of a defect", "host": "4H-SiC", "formula": "SiC", "defect": "an interstitial F paired with an interstitial F", "symbol": "F_i–F_i", "charge": "0", "space_group_of_the_host": "P6_3mc", "series": ["Local modes of an interstitial F paired with another defect, in 4H-SiC", "Local modes of F_i–F_i in 4H-SiC, by charge", "Local modes of F_i–F_i(0) across hosts"], "method": "Every value is calculated by DFT, and not measured, in the plane-wave PAW program VASP 6.6.1, and is in the meta-GGA r²SCAN unless it's under another method's name. The cell has 96 sites, on the lattice of r²SCAN in our DFT code, with one mean-value k-point, a cutoff of 500 eV and the PAW files C_GW_new, F_GW_new and Si. Each run began with a rough one in PBEsol. The form and spin that it starts from were the lowest at this charge in HSE06, in a search of many sites, shapes and spins in our DFT code, on an earlier build, in which this charge is stable for some Fermi levels. That leaves out states whose carrier spreads into the host's bands. Such a search misses a lower form in about 4% of cases. r²SCAN relaxed that start, and moved each light atom (F#2 and F#1) by ±0.02 Å along three axes. The other force constants began as the perfect supercell's in r²SCAN, with guessed springs for new bonds. Those that a local mode needs were then calculated, by further moves along it, until at least 95% of it lay along calculated moves. That analysis is by our own code. To compare methods, the screened hybrid HSE06 and the GGAs PBEsol and RPBE were each set to relax the defect in that cell, and to move it there along the highest of those modes, up to three (only the highest of a degenerate set), allowing for a small change in their shape. All keep that one lattice. Each method's own would change its values. There is no dispersion term, spin–orbit coupling, temperature or zero-point expansion of the lattice.", "lab_check": "For modes of heavier atoms, r²SCAN passed a check against 45 measured lines in semiconductors, with none in an oxide. It found no mode for one. Its harmonic values of the rest were 2.0% off on average and 9% at worst, and its changes between defects in one host were 8% off, with the right sign in 269 of the 270 that were over 3%. HSE06 was about 2% off, and PBEsol and RPBE 3 to 4% too low. Over both H and heavier atoms, 45 isotope shifts were 4.6% off. Most of the measured lines were read in abstracts, reviews and tables, and no mode in a gap of the host's bands was among them.", "known_error": "In 95 defects in oxides, nitrides and other crystals with wide gaps, a cell of about twice this size changed local modes by 0.5% on average and 2.6% at most, but for one that relaxed otherwise. A 2×2×2 k-mesh changed those of about 120 defects by 0.2% on average and 3% at most. Harder PAW files at 950 eV changed 115 defects' modes by 0.5% on average and 7% at most. Moving every atom changed three defects' by at most 0.2%. A mode near a band's edge can count as local in one cell and not in another, and one can be missed if it's weakly localised, above all in a gap, or if it lies mostly on a displaced neighbour. Under 1,000 cm⁻¹ HSE06's values, which come from its forces, are now and then rough. ", "definitions": "A local mode here lies outside the perfect crystal's phonon bands (over 1% above their top, or in a gap and 2.5% clear of them), and has at least 30% of its kinetic energy on the light atoms and their neighbours. The defect's other atoms may have modes of their own, which are given apart, and only where they were calculated and lie over 2% above the bands. The point group is that of the atoms within about 3 Å of the defect, to 0.05 Å. Modes that it makes degenerate are given as one, at their mean, since the cell's shape and its k-points can split them, and can lower the point group too. Wavenumbers are harmonic unless they're called anharmonic, and are for each element's commonest isotope. Whether a mode shows in infrared absorption or Raman scattering isn't calculated. A light atom's force constants and own wavenumbers are with every other atom held, along its three principal axes, and aren't lines of a spectrum. Its quartiles are those of the wavenumbers among which its kinetic energy along that axis is shared once all atoms move. Inside the host's bands these are rough, since they rest mostly on the perfect crystal's force constants, and are no sharp lines. A small v is a vacancy.", "structure_in_r²SCAN": {"shape": "One F lies between the sites, with 3 Si at 1.83 to 2.07 Å, 1 F at 2.13 Å and 5 C at 2.30 to 2.34 Å. One F lies between the sites, with 1 C at 1.57 Å and 1 Si at 1.67 Å. Those two atoms are 2.13 Å apart. Of the host's other atoms, these have drawn apart: C–Si from 1.89 to 2.98 Å.", "point_group": "C1", "atoms_Å": {"F#1": "0.000 0.000 0.000", "F#2": "0.836 -1.588 -1.146", "C#3": "1.886 -0.432 -1.320", "Si#4": "-0.574 -1.745 -0.273", "Si#5": "1.356 1.153 -0.437", "Si#6": "-1.712 1.070 -0.450", "C#7": "-0.308 -3.475 -1.044"}, "largest_force_left_eV/Å": 0.006}, "electrons_in_r²SCAN": {"net_spin_μB": 0, "least_gap_within_one_spin_at_the_k_point_eV": 3.04, "energies_of_other_net_spins_above_it_unrelaxed_eV": {"2 μB": 3.0}}, "top_of_the_host's_phonon_bands_in_r²SCAN": "956 cm⁻¹, from the force constants of a perfect cell of 160 sites. Those lack the long-range field of the longest longitudinal optical waves, which may lie higher, or in a gap. Without that field a gap among the optical bands can also close, and a mode in it then isn't listed.", "local_modes": [{"r²SCAN_wavenumber_cm⁻¹": 704, "degeneracy": 1, "lies": "in the gap between the host's phonon bands, from 627 to 740 cm⁻¹", "motion": "It mainly stretches Si#4–F#2.", "shares_of_its_kinetic_energy": {"C#7": 0.31, "F#2": 0.29, "Si#4": 0.14, "F#1": 0.03}, "moves_for_a_longest_of_1": {"F#1": "-0.08 0.17 0.13", "F#2": "0.62 -0.10 -0.42", "C#3": "0.10 -0.06 -0.08", "Si#4": "-0.33 -0.25 0.12", "Si#5": "0.05 0.04 0.00", "C#7": "-0.12 0.79 0.60"}, "changes_of_bonds_with_those_moves": {"F#2–C#3": -0.36, "F#2–Si#4": 1.11, "F#1–Si#4": 0.47, "F#1–Si#6": -0.15, "F#1–F#2": 0.77}, "direction_of_F#2's_move": "56° from the c axis", "isotopes_in_r²SCAN": [{"change": "¹³C in place of ¹²C at C#7", "wavenumber_cm⁻¹": 694, "shift_cm⁻¹": -10.0}], "by_method_cm⁻¹": {"r²SCAN": 704, "HSE06": 711, "PBEsol": 679, "RPBE": 677}, "methods'_range_as_%_of_their_mean": 4.9}, {"r²SCAN_wavenumber_cm⁻¹": 644, "degeneracy": 1, "lies": "in the gap between the host's phonon bands, from 627 to 740 cm⁻¹", "shares_of_its_kinetic_energy": {"C#3": 0.45, "F#2": 0.09, "Si#4": 0.07, "F#1": 0.03, "C#7": 0.03, "Si#5": 0.03}, "moves_for_a_longest_of_1": {"F#1": "-0.15 0.10 0.12", "F#2": "-0.17 -0.32 -0.03", "C#3": "0.76 0.61 -0.24", "Si#4": "-0.20 0.03 0.17", "Si#5": "0.04 -0.14 -0.09", "Si#6": "-0.04 -0.10 -0.01", "C#7": "0.02 -0.25 -0.10"}, "changes_of_bonds_with_those_moves": {"F#2–C#3": 1.32, "F#1–Si#6": -0.16, "F#1–F#2": 0.38}, "isotopes_in_r²SCAN": [{"change": "¹³C in place of ¹²C at C#3", "no_value": "It then mixes with other modes, or no longer counts as local."}], "by_method_cm⁻¹": {"r²SCAN": 644, "HSE06": 676, "PBEsol": 625, "RPBE": 622}, "methods'_range_as_%_of_their_mean": 8.5}], "light_atoms_in_r²SCAN": [{"atom": "F#2", "neighbours_Å": {"C#3": 1.571, "Si#4": 1.666}, "angle_between_them_°": 134, "principal_axes": [{"axis": "-0.85 -0.30 0.43", "force_constant_eV/Å²": 33.4, "own_wavenumber_cm⁻¹": 691, "quartiles_cm⁻¹": [540, 700, 800]}, {"axis": "-0.11 0.90 0.43", "force_constant_eV/Å²": 17.8, "own_wavenumber_cm⁻¹": 505, "quartiles_cm⁻¹": [360, 520, 550]}, {"axis": "-0.52 0.32 -0.80", "force_constant_eV/Å²": 2.33, "own_wavenumber_cm⁻¹": 183, "quartiles_cm⁻¹": [130, 130, 130]}]}, {"atom": "F#1", "neighbours_Å": {"Si#5": 1.833, "Si#4": 1.857, "Si#6": 2.069, "F#2": 2.13}, "principal_axes": [{"axis": "-0.45 -0.89 -0.06", "force_constant_eV/Å²": 19.2, "own_wavenumber_cm⁻¹": 525, "quartiles_cm⁻¹": [400, 460, 550]}, {"axis": "-0.75 0.34 0.56", "force_constant_eV/Å²": 13.7, "own_wavenumber_cm⁻¹": 442, "quartiles_cm⁻¹": [270, 410, 520]}, {"axis": "0.48 -0.29 0.83", "force_constant_eV/Å²": 11.0, "own_wavenumber_cm⁻¹": 396, "quartiles_cm⁻¹": [290, 340, 400]}]}], "bonds_by_method_Å": {"F#2–C#3": {"r²SCAN": 1.571, "HSE06": 1.532, "PBEsol": 1.564, "RPBE": 1.591}, "mean from F#1 to Si#5 and Si#4": {"r²SCAN": 1.845, "HSE06": 1.846, "PBEsol": 1.857, "RPBE": 1.866}}, "host_crystal": {"primitive_cell_Å": ["3.0779 0.0000 0.0000", "-1.5390 2.6655 0.0000", "0.0000 0.0000 10.0772"], "supercell_matrices": {"96 sites": [[4, 2, 0], [-2, 2, 0], [1, 2, 1]]}}, "run_times": ["r²SCAN relaxation, force constants and local modes, in VASP, in the small cell (98 atoms): 1,725 s on 16 vCPUs (AMD EPYC).", "HSE06 relaxation and displacements, in VASP, in the small cell (98 atoms): 1,690 s on 32 vCPUs (AMD EPYC).", "PBEsol relaxation and displacements, in VASP, in the small cell (98 atoms): 428 s on 16 vCPUs (AMD EPYC).", "RPBE relaxation and displacements, in VASP, in the small cell (98 atoms): 393 s on 16 vCPUs (AMD EPYC).", "r²SCAN single point at another spin, in VASP, in the small cell (98 atoms): 224 s on 16 vCPUs (AMD EPYC)."]}